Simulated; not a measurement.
{"formula": "Ba5Ir2O9", "space_group": "P321", "property": "lattice thermal conductivity", "of": {"temperature_K": 300}, "method": {"name": "the phonons' Boltzmann equation with three-phonon, four-phonon and isotope scattering, and wave-like tunnelling between branches, on forces from r²SCAN", "program": "The DFT code, phono3py 4.13 and FourPhonon 1.3, with our own scripts for the force constants", "known_error": "In our test of r²SCAN near 300 K on 44 crystals that are bonded in three dimensions, it lay typically 13% above single crystals' measured values and 50% above polycrystals', and one in ten was off by a factor of 2."}, "notes": ["The crystal is taken as perfectly ordered, and any mixing of its elements on one kind of site, as in a solid solution, would usually lower the conductivity, and greatly if their masses differ widely.", "The conductivity is a mean over directions, for the perfect lattice as it is at 0 K, whether or not that survives to this temperature.", "The force constants were fitted to the forces in 48 randomly displaced supercells, with Born charges found by perturbation theory with r²SCAN.", "The strongest bonds set the cubic forces' share, which says little of a loosely held atom.", "The carriers' medians are weighted by the heat that each mode carries, and that of the free path needn't be the product of the other two. These medians follow whichever modes still carry the heat, so more scattering can raise them.", "Branches are counted from the lowest at each wavevector.", "The phonons' mesh has 125 wavevectors, and a listed mode's share of the heat is that of all its equivalent wavevectors together. The modes nearest Γ also stand for the longer waves that the mesh misses, so their shares, and those of the lowest frequencies, depend on the mesh.", "Tunnelling between branches is in the conductivity, and is left out of the shares of the heat and of the medians.", "An element's sites are numbered in the order in which the structure lists them.", "Wavevectors q are in the reciprocal axes of the conventional cell.", "The values leave out spin–orbit coupling."], "caution": "The crystal's structure or ground state is in some doubt; see the notes after the results.", "values": {"conductivity_W_per_m_K": 1.7, "conductivity_by_axis_W_per_m_K": {"a": 1.5, "b": 1.5, "c": 2.2}, "isotopically_pure_conductivity_W_per_m_K": 1.8, "conductivity_in_100_nm_grains_W_per_m_K": 1.4, "conductivity_by_axis_within_one_100_nm_grain_W_per_m_K": {"a": 1.1, "b": 1.1, "c": 1.9}, "frequency_below_which_heat_is_carried_in_100_nm_grains_cm-1": {"50%": 45, "90%": 160}, "percent_of_heat_by_the_lowest_three_branches_in_100_nm_grains": 50, "lattice_thermal_diffusivity_mm2_per_s": 0.83, "isochoric_heat_capacity_MJ_per_m3_K": 2.11, "heat_carriers": {"median_free_path_nm": 22, "median_speed_km_per_s": 2.0, "median_lifetime_ps": 11, "percent_of_heat_capacity_that_carries_half_the_heat": 0.51}, "frequency_below_which_heat_is_carried_cm-1": {"50%": 37, "90%": 159}, "percent_of_heat_by_frequency_cm-1": {"0 to 20": 13, "20 to 40": 44, "40 to 60": 10, "60 to 80": 8, "80 to 100": 4, "100 to 120": 5, "120 to 140": 1, "140 to 160": 8, "160 to 180": 2, "180 to 200": 1, "over 200": 4}, "percent_of_heat_by_branch": {"1": 15, "2": 25, "3": 22, "4": 2, "5": 0, "6": 1, "7 to 144": 35}, "modes_that_carry_the_most_heat": [{"branch": 3, "at": "q = (1/5, 0, 0)", "equivalent_wavevectors": 6, "frequency_cm-1": 30, "speed_km_per_s": 3.9, "lifetime_ps": 27, "percent_of_heat": 12.9}, {"branch": 2, "at": "q = (1/5, 0, 0)", "equivalent_wavevectors": 6, "frequency_cm-1": 16, "speed_km_per_s": 2.1, "lifetime_ps": 54, "percent_of_heat": 8.0}, {"branch": 3, "at": "q = (0, 0, 1/5)", "equivalent_wavevectors": 2, "frequency_cm-1": 37, "speed_km_per_s": 4.3, "lifetime_ps": 20, "percent_of_heat": 4.4}, {"branch": 2, "at": "q = (1/5, 0, 1/5)", "equivalent_wavevectors": 6, "frequency_cm-1": 28, "speed_km_per_s": 2.4, "lifetime_ps": 27, "percent_of_heat": 4.3}, {"branch": 2, "at": "q = (0, 1/5, 1/5)", "equivalent_wavevectors": 6, "frequency_cm-1": 27, "speed_km_per_s": 2.3, "lifetime_ps": 24, "percent_of_heat": 3.6}, {"branch": 1, "at": "q = (1/5, 0, 0)", "equivalent_wavevectors": 6, "frequency_cm-1": 14, "speed_km_per_s": 1.9, "lifetime_ps": 29, "percent_of_heat": 3.2}, {"branch": 3, "at": "q = (0, 1/5, 1/5)", "equivalent_wavevectors": 6, "frequency_cm-1": 43, "speed_km_per_s": 3.1, "lifetime_ps": 8.6, "percent_of_heat": 2.4}, {"branch": 1, "at": "q = (0, 1/5, 1/5)", "equivalent_wavevectors": 6, "frequency_cm-1": 22, "speed_km_per_s": 2.0, "lifetime_ps": 20, "percent_of_heat": 2.2}], "heat_capacity_weighted_anharmonic_linewidth_percent_of_frequency": 2.0, "cubic_forces_at_classical_thermal_displacements_percent_of_harmonic": 17, "four_phonon_percent_of_heat_carrying_phonons_scattering": 5, "tunnelling_percent_of_conductivity": 21}, "structure": {"cell": {"a": 10.173, "c": 8.882}, "sites": [["Ba", "1a", 0, 0, 0], ["Ba", "2d", "1/3", "2/3", 0.2463], ["Ba", "3e", 0.6342, 0, 0], ["Ba", "3f", 0.6717, 0, 0.5], ["Ba", "6g", 0.0335, 0.3371, 0.7351], ["Ir", "2c", 0, 0, 0.3598], ["Ir", "2d", "1/3", "2/3", 0.6052], ["Ir", "2d", "1/3", "2/3", 0.8854], ["O", "3f", 0.1596, 0, 0.5], ["O", "6g", 0.0076, 0.8402, 0.2272], ["O", "6g", 0.1604, 0.6503, 0.7455], ["O", "6g", 0.1802, 0.4966, 0.0182], ["O", "6g", 0.1816, 0.5028, 0.4724]], "relaxed_in": "r²SCAN", "starting_structure": "a guess, made by putting other elements into another crystal's structure, and relaxing or resizing it with learned potentials"}, "ground_state": {"method": "r²SCAN", "program": "dft", "energy_above_hull_meV_per_atom": 0, "magnetic_order": "none"}, "notes_on_the_results": {"notes": ["The conductivity would be 5% higher without four-phonon scattering, and unchanged in the relaxation-time approximation.", "Our own correction for the longest sound waves, which phono3py's mesh samples poorly, gives 14% of the conductivity.", "The grains' walls are taken to scatter every phonon. The conductivity in grains includes 0.37 W/(m K) of tunnelling, which was calculated again with the walls' scattering added to the modes' widths. The values by axis within one grain include tunnelling.", "Tunnelling isn't calculated again for the mean values without four-phonon scattering and with one isotope of each element, but is held at 0.37 W/(m K).", "By the fitted force constants, the lowest optical mode at Γ is 46 cm⁻¹, moving the atoms mostly along c, with 44% of its kinetic energy on Ir (25% on Ir1 and 10% on Ir3), 41% on Ba (14% on Ba5 and 11% on Ba1) and 15% on O; and the lowest mode of the waves that double the cell, at A, is 32 cm⁻¹, moving the atoms mostly perpendicular to c, with 68% of its kinetic energy on Ba (26% on Ba5 and 18% on Ba4), 22% on Ir (10% on Ir2) and 10% on O. Under 40 cm⁻¹ the fit can be off by tens of cm⁻¹, and can hide a weak instability. A mode can be low because its atoms are heavy, so these shares needn't show which atom is held most loosely.", "A separate calculation of its harmonic spectrum, by frozen waves, found no imaginary mode at its own wavevectors.", "The remaining notes are on the crystal's structure and ground state.", "The ground state's band edges weren't searched for again with spin–orbit coupling, so its gap with that may be too wide.", "In r²SCAN, a gap as narrow as this crystal's is often half the real one, or less."]}, "run_times": {"this_property": ["Drawing of randomly displaced supercells: 6 s on 4 vCPUs (AMD EPYC).", "r²SCAN single point, 52 runs: from 99 s (144 atoms, 9 k-points) to 7.6 min (240 atoms, 12 k-points) on 16 vCPUs, summing to 3.3 h.", "r²SCAN DFPT permittivity and Born charges with their ground state (48 atoms, 80 k-points, further k-points of its own for the field's response): 2.2 min on 16 vCPUs (AMD EPYC).", "phono3py and FourPhonon, phonon Boltzmann transport with three-phonon scattering and randomly sampled four-phonon processes, after a fit of force constants to given forces (48 atoms, 125 three-phonon q-points): 18 min on 16 vCPUs (Intel Xeon).", "Together these used 58 vCPU-hours."]}}